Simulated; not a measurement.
{"formula": "(H3O)2GeF6·2H2O", "space_group": "P2_1/c", "property": "Bader charges", "method": {"name": "r²SCAN+rVV10, with Bader's analysis of the density", "program": "our DFT code", "known_error": "In our tests on over 100 crystals, our DFT code's and VASP's mean charges of an element differed by 0.01 e in the median, and by about 0.3 e at most, in perchlorates, where our DFT code's match a calculation with all the electrons."}, "notes": ["A Bader charge is not an oxidation state: in a salt it's usually smaller, and in an alloy it also counts how the atoms share the space.", "Our own script averages the atoms' charges, and gives any maximum of the density on a bond between two like atoms of a non-metal or metalloid to those atoms.", "The remaining notes are on the crystal's structure and ground state.", "In a crystal of molecules, the gap in r²SCAN+rVV10 was typically 35 to 45% narrower than by G₀W₀ in our tests."], "structure": {"cell": {"a": 6.028, "b": 10.033, "c": 6.417, "beta": 106.49}, "sites": [["Ge", "2a", 0, 0, 0], ["O", "4e", 0.2989, 0.1142, 0.5732], ["O", "4e", 0.3995, 0.7227, 0.2777], ["H", "4e", 0.1792, 0.1168, 0.6512], ["H", "4e", 0.2191, 0.1263, 0.4162], ["H", "4e", 0.2547, 0.7312, 0.7696], ["H", "4e", 0.3987, 0.6425, 0.3639], ["H", "4e", 0.4318, 0.1919, 0.6347], ["F", "4e", 0.0341, 0.604, 0.7393], ["F", "4e", 0.0695, 0.1455, 0.1723], ["F", "4e", 0.298, 0.5212, 0.5205]], "relaxed_in": "r²SCAN+rVV10", "starting_structure": "a guess, made by putting other elements into another crystal's structure, and relaxing or resizing it with learned potentials"}, "values": {"mean_charges_e": {"Ge": 2.8, "O": -1.23, "H": 0.67, "F": -0.75}, "mean_basin_volumes_Å3": {"Ge": 5.4, "O": 18.9, "H": 1.5, "F": 14.7}}, "ground_state": {"method": "r²SCAN+rVV10", "program": "our DFT code", "energy_above_hull_meV_per_atom": 0, "magnetic_order": "none"}, "run_times": {"this_property": ["Our DFT code, r²SCAN+rVV10 single point with Bader charges (42 atoms, 100 k-points): 10 s on 16 vCPUs (AMD EPYC)."]}}